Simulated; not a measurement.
{"formula": "Ca2TiO4", "space_group": "P2_1/c", "property": "effective masses", "method": {"name": "r²SCAN without spin–orbit coupling or phonons, as the bare bands' conductivity masses, averaged over each edge's carriers at 300 K", "program": "The DFT code and BoltzTraP2 26.3.1", "known_error": "We have no test on bands as narrow as its holes', whose masses depend strongly on the functional, and whose real carriers often hop as small polarons, while in our tests the electrons' masses of 12 semiconductors were 8% off HSE06's."}, "notes": ["A carrier's mass is the harmonic mean over directions.", "The distance to the next band is the least at one k-point, among the states within 0.1 eV of the edge.", "Coordinates of k are in the reciprocal axes of the conventional cell.", "The remaining notes are on the crystal's structure and ground state.", "In a wide-gap oxide of Ti, V, Nb, Ta, Mo or W, the gap in r²SCAN is typically 0 to 15% below the measured edge of absorption, by our tests."], "caution": "The crystal's structure or ground state is in some doubt; see the notes after the results.", "structure": {"cell": {"a": 5.756, "b": 6.976, "c": 10.414, "beta": 115.22}, "sites": [["Ca", "4e", -0.0027, 0.0049, 0.2922], ["Ca", "4e", 0.27, 0.1532, 0.061], ["Ti", "4e", 0.3678, 0.718, 0.0821], ["O", "4e", 0.1402, 0.6552, 0.6331], ["O", "4e", 0.2589, 0.0232, 0.5431], ["O", "4e", 0.2949, 0.2375, 0.2881], ["O", "4e", 0.3093, 0.6528, 0.4198]], "relaxed_in": "r²SCAN", "starting_structure": "a guess, made by putting other elements into another crystal's structure, and relaxing or resizing it with learned potentials"}, "values": {"electron_mass_mₑ": 2.8, "electron_masses_by_direction_mₑ": {"along b": 1.9, "at 16° from the normal to the ab plane": 3.7, "at 16° from a": 4.0}, "electron_density_of_states_mass_mₑ": 4.1, "effective_density_of_conduction_states_at_300_K_per_cm3": 2e+20, "conduction_bottom_at": "near k = (0.11, 0, −0.58)", "distance_to_the_next_conduction_band_eV": 0.0, "hole_mass_mₑ": 6.8, "hole_masses_by_direction_mₑ": {"at 2° from a": 3.0, "along b": 15, "at 2° from the normal to the ab plane": 20}, "hole_density_of_states_mass_mₑ": 7.6, "effective_density_of_valence_states_at_300_K_per_cm3": 5.2e+20, "valence_top_at": "Γ", "distance_to_the_next_valence_band_eV": 0.0}, "ground_state": {"method": "r²SCAN", "program": "dft", "energy_above_hull_meV_per_atom": 54, "magnetic_order": "none"}, "notes_on_the_results": {"notes": ["The remaining notes are on the crystal's structure and ground state.", "The crystal lies 54 meV per atom above another structure of this formula, one built by analogy with a form of Ca₂GeO₄, in space group Pnma."]}, "run_times": {"this_property": ["r²SCAN single point with band energies, 5 runs (28 atoms, 24 k-points): from 14 s (bands at 44 k-points) to 39 s (bands at 320 k-points) on 16 vCPUs (AMD EPYC), summing to 2.4 min.", "r²SCAN single point with band energies (28 atoms, 24 k-points, bands at 1 k-point): 14 s on 4 vCPUs (AMD EPYC).", "BoltzTraP2, band interpolation and Boltzmann transport (28 atoms, 14 bands, 519 irreducible k-points): 7 s on 4 vCPUs (AMD EPYC).", "Together these used 39 vCPU-minutes."]}}